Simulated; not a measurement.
{"formula": "NaYSiS4", "space_group": "P2_1", "property": "phonon spectrum", "method": {"name": "harmonic phonons by finite displacements in r²SCAN", "program": "The DFT code for the forces and phonopy 4.13 for the interpolation, with our own scripts for the force constants and sums", "known_error": "In our tests of r²SCAN on insulators without moments, the highest optical frequency at Γ, without any longitudinal shift, was typically 1.3% from the measured one (91 crystals) and the entropy at 298 K 1.2% (62), with nine in ten within about 6 and 4%, but one soft polar mode was 30% too low."}, "notes": ["The force constants are from frozen waves at 8 distinct wavevectors, on a superlattice that is at least 12 Å across.", "The LO–TO splitting is from Born charges and ε∞ found by perturbation theory with r²SCAN.", "The optical frequencies at Γ are without the shift of the longitudinal modes.", "The sums over the modes are given whether or not the crystal survives to each temperature, and leave out anharmonicity and thermal expansion.", "An instability between the calculated wavevectors could be missed, as could a weak one to a uniform strain.", "The Debye temperature is that of a Debye spectrum with the same mean frequency, and can lie far from the usual one, which rests on the sound waves.", "The dispersion's lines are in the reciprocal axes of the conventional cell, and run from Γ up to the wave that doubles the primitive cell. A point with * is interpolated, which is least sure for the lowest branches, and can make a real mode imaginary. At ζ = 0 the longitudinal modes have their shift for that direction.", "Wavevectors q are in the reciprocal axes of the conventional cell.", "The remaining notes are on the crystal's structure and ground state.", "The gap in r²SCAN is typically 20 to 30% too narrow, by our tests."], "values": {"has_imaginary_modes": false, "highest_frequency_cm-1": 600, "optical_frequencies_at_gamma_cm-1": [69, 71, 88, 89, 99, 106, 107, 110, 121, 123, 133, 140, 150, 150, 158, 166, 174, 175, 181, 186, 187, 206, 227, 227, 239, 255, 271, 275, 277, 296, 304, 408, 411, 504, 511, 532, 539, 565, 572], "highest_longitudinal_frequency_at_gamma_cm-1": 599, "frequencies_at_zone_boundary_cm-1": {"q = (0, 0, 1/2)": [22, 36, 57, 68, 70, 88, 95, 101, 102, 114, 115, 116, 123, 135, 140, 144, 157, 162, 174, 179, 183, 185, 188, 188, 208, 222, 227, 238, 256, 271, 277, 280, 295, 309, 408, 411, 506, 508, 532, 549, 570, 574], "q = (0, 1/2, 0)": [46, 46, 65, 65, 77, 77, 90, 90, 101, 101, 121, 121, 145, 145, 149, 149, 159, 159, 175, 175, 181, 181, 200, 200, 225, 225, 233, 233, 269, 269, 276, 276, 289, 289, 405, 405, 521, 521, 539, 539, 563, 563], "q = (1/2, 1/2, 0)": [51, 51, 74, 74, 83, 83, 97, 97, 108, 108, 118, 118, 130, 130, 144, 144, 161, 161, 175, 175, 193, 193, 206, 206, 221, 221, 239, 239, 255, 255, 276, 276, 293, 293, 404, 404, 518, 518, 534, 534, 574, 574], "q = (0, 1/2, 1/2)": [52, 52, 65, 65, 78, 78, 92, 92, 101, 101, 126, 126, 141, 141, 148, 148, 160, 160, 176, 176, 182, 182, 199, 199, 226, 226, 234, 234, 266, 266, 275, 275, 288, 288, 405, 405, 516, 516, 539, 539, 565, 565], "q = (1/2, 0, 1/2)": [54, 55, 64, 66, 73, 87, 95, 96, 103, 112, 115, 117, 131, 138, 143, 145, 156, 159, 163, 171, 173, 181, 189, 202, 210, 227, 232, 238, 256, 263, 273, 286, 301, 308, 408, 410, 505, 510, 530, 538, 570, 600], "q = (1/2, 1/2, 1/2)": [58, 58, 81, 81, 86, 86, 94, 94, 107, 107, 121, 121, 130, 130, 144, 144, 158, 158, 174, 174, 193, 193, 205, 205, 222, 222, 238, 238, 254, 254, 275, 275, 293, 293, 404, 404, 519, 519, 532, 532, 574, 574], "q = (1/2, 0, 0)": [59, 61, 66, 66, 75, 79, 90, 92, 102, 117, 120, 121, 127, 131, 136, 144, 156, 158, 165, 170, 174, 183, 186, 200, 214, 227, 236, 238, 254, 267, 268, 286, 305, 311, 408, 410, 503, 513, 531, 537, 583, 590]}, "dispersion_cm-1": {"(ζ, 0, 0)": {"ζ = 0": [0, 0, 0, 71, 73, 88, 92, 99, 106, 107, 110, 121, 123, 133, 140, 150, 151, 158, 166, 175, 178, 186, 186, 206, 216, 227, 230, 240, 255, 275, 277, 285, 296, 318, 408, 412, 504, 511, 532, 543, 572, 590], "ζ = 1/4*": [33, 35, 64, 68, 75, 88, 90, 91, 101, 109, 116, 119, 126, 133, 139, 146, 151, 156, 168, 175, 177, 183, 189, 197, 218, 227, 236, 238, 255, 269, 272, 287, 301, 315, 408, 411, 503, 512, 531, 540, 577, 591], "ζ = 1/2": [59, 61, 66, 66, 75, 79, 90, 92, 102, 117, 120, 121, 127, 131, 136, 144, 156, 158, 165, 170, 174, 183, 186, 200, 214, 227, 236, 238, 254, 267, 268, 286, 305, 311, 408, 410, 503, 513, 531, 537, 583, 590]}, "(0, ζ, 0)": {"ζ = 0": [0, 0, 0, 69, 75, 89, 89, 101, 106, 107, 119, 123, 128, 133, 140, 150, 150, 158, 167, 174, 181, 186, 187, 195, 206, 227, 237, 239, 270, 271, 275, 278, 296, 304, 408, 411, 511, 528, 538, 539, 565, 572], "ζ = 1/4*": [21, 34, 52, 71, 75, 86, 88, 93, 97, 110, 121, 122, 131, 143, 144, 150, 151, 164, 173, 175, 178, 184, 188, 199, 212, 227, 235, 237, 270, 272, 274, 278, 292, 298, 406, 409, 515, 526, 539, 539, 564, 568], "ζ = 1/2": [46, 46, 65, 65, 77, 77, 90, 90, 101, 101, 121, 121, 145, 145, 149, 149, 159, 159, 175, 175, 181, 181, 200, 200, 225, 225, 233, 233, 269, 269, 276, 276, 289, 289, 405, 405, 521, 521, 539, 539, 563, 563]}, "(0, 0, ζ)": {"ζ = 0": [0, 0, 0, 70, 71, 88, 93, 99, 106, 107, 110, 121, 123, 138, 140, 150, 156, 166, 174, 175, 178, 186, 186, 193, 206, 227, 227, 239, 255, 271, 277, 279, 296, 309, 408, 411, 504, 511, 532, 549, 572, 574], "ζ = 1/4*": [15, 23, 39, 68, 72, 90, 93, 100, 103, 111, 112, 120, 123, 135, 142, 145, 156, 165, 174, 177, 180, 185, 188, 191, 207, 225, 227, 238, 255, 271, 277, 280, 295, 309, 408, 411, 504, 510, 532, 549, 571, 574], "ζ = 1/2": [22, 36, 57, 68, 70, 88, 95, 101, 102, 114, 115, 116, 123, 135, 140, 144, 157, 162, 174, 179, 183, 185, 188, 188, 208, 222, 227, 238, 256, 271, 277, 280, 295, 309, 408, 411, 506, 508, 532, 549, 570, 574]}}, "density_of_states": {"bin_width_cm-1": 40, "percent_of_modes": [1, 10, 15, 15, 14, 12, 8, 6, 0, 0, 5, 0, 4, 5, 5, 0]}, "mean_frequency_cm-1": 230, "mean_frequency_by_element_cm-1": {"Na": 107, "Y": 138, "Si": 402, "S": 241}, "debye_temperature_of_the_mean_frequency_K": 441, "widest_gap_cm-1": 91, "branch_groups": [{"branches": 28, "range_cm-1": [0, 241], "kinetic_energy_percent": {"S": 52, "Na": 21, "Y": 20}}, {"branches": 6, "range_cm-1": [252, 318], "kinetic_energy_percent": {"S": 88}}, {"branches": 2, "range_cm-1": [404, 412], "kinetic_energy_percent": {"S": 99}}, {"branches": 4, "range_cm-1": [503, 555], "kinetic_energy_percent": {"Si": 61, "S": 38}}, {"branches": 2, "range_cm-1": [563, 600], "kinetic_energy_percent": {"Si": 65, "S": 35}}], "zero_point_energy_meV_per_atom": 42.8, "vibrational_free_energy_meV_per_atom": {"50 K": 42, "100 K": 39, "200 K": 23, "298 K": -3, "600 K": -124, "1000 K": -341}, "vibrational_entropy_J_per_K_mol_atoms": {"50 K": 3.2, "100 K": 9.8, "200 K": 21.2, "298 K": 29.5, "600 K": 45.7, "1000 K": 58.2}, "isochoric_heat_capacity_J_per_K_mol_atoms": {"50 K": 6.1, "100 K": 13.1, "200 K": 19.5, "298 K": 21.9, "600 K": 24.1, "1000 K": 24.6}, "isochoric_specific_heat_at_298_K_J_per_g_K": 0.573, "mean_on_site_force_constant_N_per_m": {"Na": 18, "Y": 125, "Si": 325, "S": 142}, "rms_displacement_along_one_axis_at_298_K_Å": {"Na": 0.208, "Y": 0.106, "Si": 0.103, "S": 0.117}, "rms_displacement_along_one_axis_at_0_K_Å": {"Na": 0.089, "Y": 0.043, "Si": 0.05, "S": 0.056}, "rms_displacement_by_axis_at_298_K_Å": {"Na": {"a": 0.201, "b": 0.248, "c": 0.155}, "Y": {"a": 0.094, "b": 0.111, "c": 0.11}, "Si": {"a": 0.091, "b": 0.104, "c": 0.109}, "S": {"a": 0.105, "b": 0.126, "c": 0.116}}}, "structure": {"cell": {"a": 6.387, "b": 6.608, "c": 7.822, "beta": 106.34}, "sites": [["Na", "2a", 0.2365, 0, 0.4375], ["Y", "2a", 0.2742, 0.9744, 0.9472], ["Si", "2a", 0.268, 0.4375, 0.1875], ["S", "2a", 0.0642, 0.4219, 0.3548], ["S", "2a", 0.0794, 0.3846, 0.9203], ["S", "2a", 0.466, 0.7023, 0.2225], ["S", "2a", 0.4882, 0.7085, 0.7579]], "relaxed_in": "r²SCAN", "starting_structure": "a guess, made by putting other elements into another crystal's structure, and relaxing or resizing it with learned potentials"}, "ground_state": {"method": "r²SCAN", "program": "dft", "energy_above_hull_meV_per_atom": 0, "magnetic_order": "none"}, "notes_on_the_results": {"notes": ["The zone's boundary is listed only where a wave doubles the cell. The softest mode there has 47% of its kinetic energy on S, 37% on Y and 11% on Si, and moves the atoms mostly along b."]}, "run_times": {"this_property": ["r²SCAN single point, 43 runs (14 atoms, 48 k-points): 17 to 25 s each on 4 vCPUs (Intel Xeon), summing to 15 min.", "r²SCAN single point, 147 runs (28 atoms, 24 k-points): 10 to 34 s each on 16 vCPUs, summing to 46 min.", "r²SCAN DFPT permittivity and Born charges with their ground state (14 atoms, 30 k-points, further k-points of its own for the field's response): 30 s on 16 vCPUs (Intel Xeon).", "phonopy, phonon spectrum and thermal properties from given force constants (14 atoms): 3 s on 4 vCPUs (AMD EPYC).", "phonopy, phonon density of states from given force constants (14 atoms): 3 s on 4 vCPUs (AMD EPYC).", "phonopy, phonon dispersion from given force constants (14 atoms): 1 s on 4 vCPUs (AMD EPYC).", "Together these used 13 vCPU-hours."]}}